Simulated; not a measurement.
{"formula": "La2(SeO4)3", "space_group": "C2/c", "property": "Bader charges", "method": {"name": "r²SCAN, with Bader's analysis of the density", "program": "our DFT code", "known_error": "In our tests on over 100 crystals, our DFT code's and VASP's mean charges of an element differed by 0.01 e in the median, and by about 0.3 e at most, in perchlorates, where our DFT code's match a calculation with all the electrons."}, "notes": ["Sites are numbered by element in the order of the structure's list, and are given only where an element's atoms differ by 0.05 e or more.", "A Bader charge is not an oxidation state: in a salt it's usually smaller, and in an alloy it also counts how the atoms share the space.", "Our own script averages the atoms' charges, and gives any maximum of the density on a bond between two like atoms of a non-metal or metalloid to those atoms.", "The remaining notes are on the crystal's structure and ground state.", "The gap in r²SCAN is typically 20 to 30% too narrow, by our tests."], "caution": "The crystal's structure or ground state is in some doubt; see the notes after the results.", "values": {"mean_charges_e": {"La": 2.35, "Se": 3.02, "O": -1.15}, "charges_of_unlike_sites_e": {"Se1": 2.98, "Se2": 3.04, "O1": -1.09, "O2": -1.18, "O3": -1.14, "O4": -1.18, "O5": -1.16, "O6": -1.13}, "mean_basin_volumes_Å3": {"La": 18.1, "Se": 8.4, "O": 16.7}}, "structure": {"cell": {"a": 22.697, "b": 7.084, "c": 7.196, "beta": 107.19}, "sites": [["La", "8f", 0.1321, 0.1469, 0.1263], ["Se", "4e", 0, 0.1714, 0.25], ["Se", "8f", 0.1845, 0.3192, 0.6752], ["O", "8f", 0.0278, 0.2932, 0.1026], ["O", "8f", 0.0592, 0.0358, 0.3646], ["O", "8f", 0.1463, 0.4846, 0.1114], ["O", "8f", 0.1495, 0.1819, 0.798], ["O", "8f", 0.1802, 0.1891, 0.4824], ["O", "8f", 0.2453, 0.1381, 0.1929]], "relaxed_in": "r²SCAN", "starting_structure": "a guess, made by putting other elements into another crystal's structure, and relaxing or resizing it with learned potentials"}, "ground_state": {"method": "r²SCAN", "program": "our DFT code", "energy_above_hull_meV_per_atom": 0, "magnetic_order": "none"}, "notes_on_the_results": {"notes": ["The basins leave out 5% of the cell, where the density is under 0.001 electrons per bohr³.", "The remaining notes are on the crystal's structure and ground state.", "Learned potentials relaxed some other structures of this formula and put them higher, and DFT didn't calculate them, so one may still be lower."]}, "run_times": {"this_property": ["Our DFT code, r²SCAN single point with Bader charges (34 atoms, 72 k-points): 25 s on 16 vCPUs (AMD EPYC)."]}}